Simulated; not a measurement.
{"series": "Pairs of a vacancy of Ga with a defect on a site of N in wurtzite GaN, at the charge 0", "what_changes": "the partner", "about": "These values are gathered from the members' own records, and the series may have further members that aren't given here. A pair of members is compared in the methods that have both. The methods disagree on it if two put it in opposite orders, each by more than any stated margin, and it's otherwise too close to tell if one is within that margin. Signs are counted likewise. A percentage is null where the mean size is within the margin. Agreement between methods doesn't show that they're right.", "quantities": [{"quantity": "the relaxation volume, in Å³", "methods_and_checks": ["Plane-wave PAW DFT, from supercells' stresses, with each method on its own lattice. Against measurements, and as a share of their mean size, HSE06 missed the volumes of 12 dopants in Si, Ge, GaAs and diamond by 20% on average, the pressure shifts of 16 levels in Si, Ge, GaAs and InP by 19%, and the traceless dipoles of 6 defects in Si and diamond by 26%, with every clear sign right. Most of those levels' shifts are largely the band's own. No other host was checked, and so no oxide or nitride."], "members": [{"member": "F on a site of N", "HSE06": 4.9, "DD-r²SCAN": 4.4, "r²SCAN": 4.0}, {"member": "O on a site of N", "HSE06": 2.6, "DD-r²SCAN": 2.3, "r²SCAN": 1.4}, {"member": "S on a site of N", "HSE06": 9.4, "DD-r²SCAN": 9.2, "r²SCAN": 9.0}, {"member": "a vacancy of N", "HSE06": 8.3, "DD-r²SCAN": 7.7, "r²SCAN": 7.5}], "agreement": {"margin": 0.7, "all methods": {"on_each_member's_sign": {"agree": 4, "disagree": 0}, "on_each_pair's_order": {"agree": 6, "disagree": 0}}, "DD-r²SCAN against HSE06": {"on_each_member's_sign": {"agree": 4, "disagree": 0}, "on_each_pair's_order": {"agree": 6, "disagree": 0}, "mean_difference": -0.4, "mean_absolute_difference_as_percent_of_the_mean_size": 6.3, "mean_absolute_difference_in_changes_between_members_as_percent_of_their_mean_size": 5.9}, "r²SCAN against HSE06": {"on_each_member's_sign": {"agree": 4, "disagree": 0}, "on_each_pair's_order": {"agree": 6, "disagree": 0}, "mean_difference": -0.825, "mean_absolute_difference_as_percent_of_the_mean_size": 13.1, "mean_absolute_difference_in_changes_between_members_as_percent_of_their_mean_size": 10.5}}}]}